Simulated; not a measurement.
{"formula": "GdThPd2", "space_group": "Amm2", "property": "Bader charges", "method": {"name": "r²SCAN, with Bader's analysis of the density", "program": "our DFT code", "known_error": "In our tests on over 100 crystals, our DFT code's and VASP's mean charges of an element differed by 0.01 e in the median, and by about 0.3 e at most, in perchlorates, where our DFT code's match a calculation with all the electrons."}, "notes": ["A Bader charge is not an oxidation state: in a salt it's usually smaller, and in an alloy it also counts how the atoms share the space.", "Our own script averages the atoms' charges, and gives any maximum of the density on a bond between two like atoms of a non-metal or metalloid to those atoms.", "Electrons between the atoms, as in an electride, count as an atom's unless the density has a maximum there.", "The values leave out spin–orbit coupling.", "The remaining notes are on the crystal's structure and ground state.", "r²SCAN can choose the wrong magnetic order in a metal."], "structure": {"cell": {"a": 4.544, "b": 3.809, "c": 10.95}, "sites": [["Gd", "2a", 0, 0, 0], ["Th", "2b", 0.5, 0, 0.2724], ["Pd", "2a", 0, 0, 0.728], ["Pd", "2b", 0.5, 0, 0.5495]], "relaxed_in": "r²SCAN", "starting_structure": "a guess, made by putting other elements into another crystal's structure, and relaxing or resizing it with learned potentials"}, "values": {"mean_charges_e": {"Gd": 1.49, "Th": 1.56, "Pd": -1.52}, "mean_basin_volumes_Å3": {"Gd": 18.6, "Th": 24.0, "Pd": 26.1}}, "ground_state": {"method": "r²SCAN", "program": "our DFT code", "energy_above_hull_meV_per_atom": 0, "magnetic_order": "ferromagnetic"}, "run_times": {"this_property": ["Our DFT code, r²SCAN single point with Bader charges (4 atoms, 3,072 k-points, spin-polarised): 3.0 min on 16 vCPUs (Intel Xeon)."]}}